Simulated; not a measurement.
{"title": "Ordered monolayers of R–SO₃H (R = 1H,1H,2H,2H-perfluorodecyl) on bare W(110)", "method": "Plane-wave PAW DFT in VASP 6.6.1, at 0 K with no vibrations. rev-vdW-DF2 relaxed the structures, and r²SCAN+rVV10, optB88-vdW and BEEF-vdW are single points on those. The three vdW-DFs use VASP's recommended PAW datasets at 500 eV, and r²SCAN+rVV10 harder ones at 600 eV. The single points have real-space projectors, a dipole correction and on a metal a finer mesh of k-points than the relaxations. Smearing is Gaussian, of 0.15 eV on a metal and otherwise 0.03, and energies are extrapolated to none. At each density, rigid molecules with extended chains were packed from random starts, the learned potential PET-MAD-S with D3 relaxed and varied the best of those, and DFT relaxed the lowest few. The free molecule is the lowest of up to four conformers, with its chain extended.", "known_errors": "This kind of calculation missed our marks against measured monolayers, each of which was compared at its measured density, or else at the one with the lowest energy per molecule. For 33 layers the change of work function was off by 0.5 to 0.6 eV (69 to 87%, by the functional), mostly too negative, which is about as poor as guessing one value. Only 8 of those were measured from a clean face, and there rev-vdW-DF2 was off by 0.4 eV (56%). The tilts of 22 were off by 23° (109%), mostly too large. The thicknesses of 13 were off by 18%, and the densities of 18 by 19%, both mostly too small. The energies are unchecked. A second, harder search of 55 random layers found a packing over 0.1 eV lower for 3 of them, by up to 0.3 eV (16%). It moved their changes of work function, which depend strongly on the packing, by about 0.14 eV (12%) on average, and by up to 1.6 eV. Finer k-points moved 16 layers' energies by at most 0.02 eV (0.3% on average). The layer is a perfect crystal with at most three molecules in its cell, on a flat face. So small a cell can space the heads unevenly, which overstates a layer's crowding. A real layer has disordered chains, domains and pinholes, and may rebuild the face, as thiolates do on Cu, Ag and Au by binding adatoms. The search started from the stated form of the head, with acidic protons free to move, so another form may be lower. No barrier to forming the layer, or to its falling apart, was calculated. The energies leave out the entropy that a gas loses on binding, and any solvent, so they don't by themselves say which density forms. ", "face": {"name": "bare W(110)", "made": "The slab was cut from the bulk crystal, with 4 atomic layers. The lowest 2 are held at the bulk's places. It keeps the lattice constants of r²SCAN+rVV10, and was relaxed again in each layer's own cell."}, "molecule": {"formula": "C₁₀H₅F₁₇O₃S", "smiles": "OS(=O)(=O)CCC(F)(F)C(F)(F)C(F)(F)C(F)(F)C(F)(F)C(F)(F)C(F)(F)C(F)(F)F", "R": "1H,1H,2H,2H-perfluorodecyl"}, "equation": "R–SO₃H → RSO₃* + ½ H₂", "notation": "* marks what is on the face, and a negative energy is downhill from the clean face and the gas. A tilt is from the face's normal, and the thickness runs from the clean face's highest atom to each molecule's highest, both other than H, and is averaged over the cell's molecules. The change of work function is that of the vacuum level over the face, against that under the slab.", "layers": [{"molecules_per_nm²": 3.54, "area_per_molecule_Å²": 28.3, "molecules_in_the_cell": 1, "k_points": "8×8", "energy_of_the_equation_per_molecule_eV": {"rev-vdW-DF2": -3.03, "r²SCAN+rVV10": -3.47, "optB88-vdW": -3.61, "BEEF-vdW": -2.83}, "energy_per_area_in_rev-vdW-DF2_eV_per_nm²": -10.7, "change_of_work_function_eV": {"rev-vdW-DF2": -1.2, "r²SCAN+rVV10": -1.35, "optB88-vdW": -1.15, "BEEF-vdW": -1.05}, "work_function_of_the_clean_slab_eV": {"rev-vdW-DF2": 5.07, "r²SCAN+rVV10": 5.02, "optB88-vdW": 5.06, "BEEF-vdW": 5.06}, "tilt_of_each_tail_degrees": [31], "thickness_Å": 15.4, "gauche_bonds_within_the_cell's_tails": 0, "each_molecule's_bonds_to_the_face_Å": ["O–W 2.25, O–W 2.26, O–W 2.27"], "packings_relaxed_with_the_potential": 77, "DFT's_other_packings_above_it_eV_per_molecule": [0.02, 0.02]}, {"molecules_per_nm²": 2.83, "area_per_molecule_Å²": 35.3, "molecules_in_the_cell": 1, "k_points": "6×8", "energy_of_the_equation_per_molecule_eV": {"rev-vdW-DF2": -3.03, "r²SCAN+rVV10": -3.37, "optB88-vdW": -3.58, "BEEF-vdW": -2.85}, "energy_per_area_in_rev-vdW-DF2_eV_per_nm²": -8.6, "change_of_work_function_eV": {"rev-vdW-DF2": -1.98, "r²SCAN+rVV10": -2.14, "optB88-vdW": -1.95, "BEEF-vdW": -1.87}, "work_function_of_the_clean_slab_eV": {"rev-vdW-DF2": 5.08, "r²SCAN+rVV10": 5.03, "optB88-vdW": 5.08, "BEEF-vdW": 5.07}, "tilt_of_each_tail_degrees": [49], "thickness_Å": 13.0, "gauche_bonds_within_the_cell's_tails": 0, "each_molecule's_bonds_to_the_face_Å": ["O–W 2.25, O–W 2.26, O–W 2.26"], "packings_relaxed_with_the_potential": 78, "DFT's_other_packings_above_it_eV_per_molecule": [0.07, 0.09]}, {"molecules_per_nm²": 2.36, "area_per_molecule_Å²": 42.4, "molecules_in_the_cell": 1, "k_points": "5×8", "energy_of_the_equation_per_molecule_eV": {"rev-vdW-DF2": -3.01, "r²SCAN+rVV10": -3.35, "optB88-vdW": -3.52, "BEEF-vdW": -2.81}, "energy_per_area_in_rev-vdW-DF2_eV_per_nm²": -7.1, "change_of_work_function_eV": {"rev-vdW-DF2": -1.74, "r²SCAN+rVV10": -1.87, "optB88-vdW": -1.72, "BEEF-vdW": -1.64}, "work_function_of_the_clean_slab_eV": {"rev-vdW-DF2": 5.05, "r²SCAN+rVV10": 5.01, "optB88-vdW": 5.06, "BEEF-vdW": 5.05}, "tilt_of_each_tail_degrees": [57], "thickness_Å": 11.6, "gauche_bonds_within_the_cell's_tails": 0, "each_molecule's_bonds_to_the_face_Å": ["O–W 2.22, O–W 2.24, O–W 2.27"], "packings_relaxed_with_the_potential": 80, "DFT's_other_packings_above_it_eV_per_molecule": [0.07, 0.09]}], "between_the_densities": {"molecules_per_nm²_with_the_lowest_energy_per_molecule": {"rev-vdW-DF2": 3.54, "r²SCAN+rVV10": 3.54, "optB88-vdW": 3.54, "BEEF-vdW": 2.83}, "one_density_is_within_0.05_eV_of_the_lowest_in_every_method": true, "energy_of_each_added_molecule_eV": {"from 2.36 to 2.83 per nm²": {"rev-vdW-DF2": -3.1, "r²SCAN+rVV10": -3.4, "optB88-vdW": -3.9, "BEEF-vdW": -3.1}, "from 2.83 to 3.54 per nm²": {"rev-vdW-DF2": -3.1, "r²SCAN+rVV10": -3.9, "optB88-vdW": -3.7, "BEEF-vdW": -2.7}}, "note": "An added molecule's energy is a small difference between two layers, which magnifies their errors several times."}, "structure_of_one_layer": {"molecules_per_nm²": 3.54, "cell_Å": [[-5.476, 0.0, 0.0], [-0.913, -5.162, 0.0], [0.0, 0.0, 42.0]], "atoms_Å": ["W -3.65 -1.29 1.00 held", "W -2.74 0.00 3.24 held", "W -2.74 -3.87 5.49", "W -1.82 -2.56 7.72", "W -0.91 -1.29 1.00 held", "W 0.00 0.00 3.24 held", "W -5.49 -3.86 5.48", "W -4.52 -2.61 7.71", "W -2.74 -3.87 1.00 held", "W -1.83 -2.58 3.24 held", "W -0.90 -1.30 5.49", "W -0.01 0.00 7.70", "W -5.48 -3.87 1.00 held", "W -4.56 -2.58 3.24 held", "W -3.65 -1.29 5.49", "W -2.75 0.01 7.60", "O -2.56 -7.42 9.96", "S -1.25 -6.82 10.33", "O -0.09 -7.68 9.96", "O -1.07 -5.40 9.93", "C -1.28 -6.76 12.11", "C 0.05 -6.23 12.66", "C -0.16 -5.85 14.11", "F -1.05 -4.79 14.19", "F -0.71 -6.91 14.79", "C 1.14 -5.42 14.86", "F 2.04 -6.44 14.73", "F 1.64 -4.32 14.19", "C 0.97 -5.08 16.38", "F 0.10 -4.03 16.48", "F 0.42 -6.18 16.97", "C 2.27 -4.70 17.16", "F 2.85 -3.64 16.53", "F 3.12 -5.77 17.12", "C 2.01 -4.30 18.67", "F 1.17 -5.21 19.24", "F 1.42 -3.07 18.68", "C 3.31 -4.23 19.54", "F 3.84 -5.49 19.64", "F 4.20 -3.42 18.90", "C 3.09 -3.68 20.99", "F 2.18 -4.47 21.63", "F 2.62 -2.40 20.93", "C 4.37 -3.65 21.89", "F 4.87 -4.89 22.08", "F 5.32 -2.86 21.33", "F 4.04 -3.13 23.09", "H -2.12 -6.10 12.36", "H -1.50 -7.78 12.46", "H 0.84 -6.99 12.58", "H 0.37 -5.33 12.10"]}, "run_times": ["rev-vdW-DF2 relaxation of a molecule in VASP, with the learned potential PET-MAD-S choosing the steps, 3 runs (36 atoms): 554 to 1,291 s each on 32 vCPUs (AMD EPYC).", "single points of a molecule in VASP, in rev-vdW-DF2, optB88-vdW, BEEF-vdW (36 atoms): 1,272 s on 32 vCPUs (AMD EPYC).", "single points of a molecule in VASP, in r²SCAN+rVV10 (36 atoms): 409 s on 32 vCPUs (Intel Xeon).", "rev-vdW-DF2 relaxation of a molecule in VASP, with the learned potential PET-MAD-S choosing the steps (2 atoms): 160 s on 8 vCPUs (AMD EPYC).", "single points of a molecule in VASP, in rev-vdW-DF2, optB88-vdW, BEEF-vdW (2 atoms): 206 s on 8 vCPUs (AMD EPYC).", "single points of a molecule in VASP, in r²SCAN+rVV10 (2 atoms): 183 s on 8 vCPUs (AMD EPYC).", "search over packings with the learned potential PET-MAD-S and D3, 3 runs (51 to 59 atoms): 324 to 460 s each on 16 vCPUs (AMD EPYC, Intel Xeon).", "rev-vdW-DF2 relaxation in VASP, with the learned potential PET-MAD-S choosing the steps, 9 runs (51 to 59 atoms): 1,430 to 2,721 s each on 32 vCPUs (AMD EPYC, Intel Xeon).", "rev-vdW-DF2 relaxation in VASP, with the learned potential PET-MAD-S choosing the steps, 9 runs (16 to 24 atoms): 640 to 2,756 s each on 16 vCPUs (AMD EPYC, Intel Xeon).", "single points in VASP, in rev-vdW-DF2, optB88-vdW, BEEF-vdW, 6 runs (51 to 59 atoms): 1,495 to 3,581 s each on 32 vCPUs (AMD EPYC, Intel Xeon).", "single points in VASP, in rev-vdW-DF2, optB88-vdW, BEEF-vdW, 6 runs (16 to 24 atoms): 2,171 to 3,741 s each on 16 vCPUs (AMD EPYC).", "single points in VASP, in r²SCAN+rVV10, 6 runs (16 to 59 atoms): 3,401 to 8,039 s each on 32 vCPUs (AMD EPYC, Intel Xeon).", "single points in VASP, in rev-vdW-DF2, with spin, 3 runs (51 to 59 atoms): 1,044 to 1,454 s each on 32 vCPUs (AMD EPYC, Intel Xeon)."]}